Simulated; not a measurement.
{"property": "nucleation of a metal on a surface: a small cluster, flat against heaped", "metal": "Sn", "atoms": 5, "substrate": "monolayer MoTe₂", "series": ["Sn clusters on monolayer MoTe₂, by the number of atoms", "Clusters of 5 atoms on monolayer MoTe₂, by the metal", "Clusters of 5 Sn atoms, by the substrate"], "slab": "It's one free-standing layer. Its cell has 48 atoms.", "method": "Plane-wave PAW DFT, with a dipole correction, a 2×2 k-mesh and 0.03 eV of Gaussian smearing, from which the energies are extrapolated to none. r²SCAN+rVV10 (cutoff 450 eV) chose the structures. PBEsol (420 eV) and rev-vdW-DF2 (420 eV) relaxed those again wherever they give a value, with no wider search. Each of these has its own lattice constant. In the DFT code each final energy had a search for lower electronic states with collinear spins, which doesn't try every magnetic order. There is no spin–orbit, zero-point or thermal term, and no vibrations were calculated. The free atom is in each method's lowest state, which needn't be the real atom's.", "search": "The learned potentials PET-MAD-S v1.6.0 and PET-OMat-S v1.0.0 (with D3) and a third one relaxed 470 random, grown and altered starts, and any that split or came within 4.3 Å of its periodic image was dropped. r²SCAN+rVV10 at 450 eV on a 1×1 k-mesh shifted off Γ began to relax 22 of their low structures, and went on with 7, of which 3 had the full settings. A potential also chose some of the relaxations' steps, but every structure here ends on DFT's own forces (at most 0.06 eV/Å, or 0.08 in the other relaxed methods). In PBEsol the lone adatom is a lower one, at another site or spin than the one that is printed, from a separate search for its diffusion in the same cell. The clusters had no such search, so that is left out of the agreement on the binding's sign.", "definitions": "A cluster is heaped if an atom sits on top of others, or stands over 1.2 Å above one and clearly further from the slab, so an upright one counts. Any other is called flat, and can be tilted, puckered or even three-dimensional. Either may be a saddle. One under which a bond of the slab has parted counts apart, as reacted. Reactions, alloying and defects weren't searched for. But for their difference, the energies are of the lower of flat and heaped, and a positive binding is a gain.", "known_errors": "This method missed our own marks against measurements. In r²SCAN+rVV10, dimers' binding on metals had a median error of 47% (0.09 eV; always guessing the measured median gives 34%), too strong in 6 of 14, with the right sign in 10 of 11 changes over 0.1 eV. Lone atoms' binding, nearly all on metals, had a median error of 26% (0.53 eV; always guessing the measured median gives 15%), too strong in 21 of 26, with the right sign in 48 of 62 changes over 0.1 eV. Whether the flat cluster of six is the lower gave the observed wetting in 50 of 59 pairs, and wrongly said 'wets' in 9 and 'does not wet' in 0, while guessing that metals alone are wetted gets 50. No nitride, silica or passivated face was among these. A search of twice the effort from another seed, on 25 random pairs of this sort, ended over 0.1 eV lower for 8 of 129 structures and as much higher for 1 (by at most 1.2 eV, or 11% of that one's binding against free atoms). It found 6 forms that the first hadn't, and missed 3. With a denser mesh (and a metal one layer thicker) or a wider sheet, the binding per atom of 12 clusters of four against free atoms moved by at most 0.09 eV (2%). Heaped less flat moved by at most 0.11 eV (10% of its mean size), but for one case whose new search missed the lowest heap, by 2.0 eV.", "doubts": ["Some of these results are doubtful; see the notes after them."], "energies_eV": {"heaped less flat, for the whole cluster (positive if flat is lower)": {"r²SCAN+rVV10": -0.74, "PBEsol": -0.72, "rev-vdW-DF2": -0.66}, "binding per atom, against lone adatoms": {"r²SCAN+rVV10": 1.46, "PBEsol": 1.56, "rev-vdW-DF2": 1.47}, "binding of the last atom, against a lone adatom": {"r²SCAN+rVV10": 1.96, "PBEsol": 2.07, "rev-vdW-DF2": 1.91}, "binding per atom, against free atoms": {"r²SCAN+rVV10": 2.66, "PBEsol": 2.84, "rev-vdW-DF2": 2.65}, "binding against two clusters, of 3 and 2 atoms": {"r²SCAN+rVV10": 2.25, "PBEsol": 2.25, "rev-vdW-DF2": 2.1}}, "agreement_on_the_sign": {"heaped less flat, for the whole cluster (positive if flat is lower)": "all 3 methods agree", "binding per atom, against lone adatoms": "all 2 methods agree"}, "structures_in_r²SCAN+rVV10": {"surface_cell_ang": [[14.16, 0.0], [7.08, 12.26]], "flat": {"shape": "planar", "raised_atoms": 0, "distances_between_neighbours_ang": [2.88, 2.88, 3.0, 3.0, 3.06, 3.06, 3.07], "each_atom's_nearest_in_the_slab_ang": ["Te 3.07", "Te 3.07", "Te 3.09", "Te 3.28", "Te 3.09"], "heights_over_the_clean_slab's_highest_atom_but_H_ang": [3.0, 3.0, 3.01, 3.19, 3.01], "largest_move_of_a_slab_atom_but_H_ang": 0.08, "bader_charge_e": 0.27, "atoms'_Hirshfeld_moments_muB": [0.0, 0.0, 0.0, 0.0, 0.0], "moment_of_the_cell_muB": 0.0, "highest_filled_and_lowest_empty_level_on_the_mesh_from_the_vacuum_eV": [-4.48, -4.12], "binding_within_the_cluster_lifted_off_and_frozen_eV": 11.17, "binding_of_that_frozen_cluster_to_the_slab_eV": 1.38, "distance_to_its_periodic_image_ang": 8.4, "atoms_from_its_middle_ang": ["Sn 0.62 2.13 -0.04", "Sn 2.15 -0.53 -0.04", "Sn 0.50 -3.03 -0.03", "Sn -0.90 -0.52 0.15", "Sn -2.37 1.95 -0.03"], "nearest_slab_atoms_ang": ["Te 2.37 -0.68 -3.10", "Te 0.59 2.39 -3.10", "Te 0.58 -3.72 -3.04", "Te -2.93 2.37 -3.04", "Te -1.20 -0.69 -3.12"]}, "heaped": {"shape": "three-dimensional", "raised_atoms": 3, "distances_between_neighbours_ang": [2.82, 2.82, 2.82, 2.82, 2.82, 2.82, 3.5, 3.73], "each_atom's_nearest_in_the_slab_ang": ["Te 6.54", "Te 4.70", "Te 3.17", "Te 4.66", "Te 3.67"], "heights_over_the_clean_slab's_highest_atom_but_H_ang": [6.47, 4.28, 2.96, 4.24, 3.18], "largest_move_of_a_slab_atom_but_H_ang": 0.04, "bader_charge_e": 0.08, "atoms'_Hirshfeld_moments_muB": [0.0, 0.0, 0.0, 0.0, 0.0], "moment_of_the_cell_muB": 0.0, "highest_filled_and_lowest_empty_level_on_the_mesh_from_the_vacuum_eV": [-5.08, -3.91], "binding_within_the_cluster_lifted_off_and_frozen_eV": 12.35, "binding_of_that_frozen_cluster_to_the_slab_eV": 0.94, "distance_to_its_periodic_image_ang": 10.7, "atoms_from_its_middle_ang": ["Sn -0.03 0.14 2.25", "Sn 1.75 0.01 0.05", "Sn 0.00 1.79 -1.27", "Sn -1.75 -0.01 0.02", "Sn 0.03 -1.93 -1.05"], "nearest_slab_atoms_ang": ["Te 0.02 0.75 -4.27", "Te 1.80 -2.31 -4.23", "Te -1.76 -2.31 -4.23"]}}, "lone_adatom": {"binding_against_the_free_atom_eV": {"r²SCAN+rVV10": 1.2, "PBEsol": 1.27, "rev-vdW-DF2": 1.18}, "in_r²SCAN+rVV10": {"each_atom's_nearest_in_the_slab_ang": ["Te 2.83"], "heights_over_the_clean_slab's_highest_atom_but_H_ang": [2.74], "largest_move_of_a_slab_atom_but_H_ang": 0.09, "bader_charge_e": 0.14, "atoms'_Hirshfeld_moments_muB": [1.4], "moment_of_the_cell_muB": 2.0, "highest_filled_and_lowest_empty_level_on_the_mesh_from_the_vacuum_eV": [-4.57, -3.8]}}, "free_atom's_unpaired_electrons": {"r²SCAN+rVV10": 2.0, "PBEsol": 2.0, "rev-vdW-DF2": 2.0, "HSE06+D3(BJ)": 2.0}, "clean_slab_in_r²SCAN+rVV10": {"band_edges_from_the_vacuum_on_a_3x3_mesh_through_Gamma_eV": [-5.07, -3.9]}, "other_runs": "Those of the lone adatom, the clean slab and the other references are in this pair's record of two atoms, and each smaller cluster's in its own.", "notes_on_the_results": {"doubts": ["The program questioned the state or energy of the heaped cluster of 4 in HSE06+D3(BJ) (unconfirmed_state), the free atom in PBEsol (fractionally_occupied_shell) and the free atom in rev-vdW-DF2 (fractionally_occupied_shell)."]}, "run_times": ["relaxations with a learned potential, and not DFT, 5 runs (53 atoms): 1 to 13 s each on one shared H100.", "search for a cluster's structures on the learned potential PET-MAD-S v1.6.0 (53 atoms): 122 s on 8 vCPUs (Intel Xeon).", "search for a cluster's structures on the learned potential PET-OMat-S v1.0.0 (53 atoms): 118 s on 8 vCPUs (Intel Xeon).", "r²SCAN+rVV10 points of a first look at a cluster, in the DFT code, 12 runs (53 atoms): 11 to 18 s each on one H100.", "r²SCAN+rVV10 points of a first look at a cluster (first steps chosen on PET-MAD-S v1.6.0, corrected to them), in the DFT code, 8 runs (53 atoms): 18 to 21 s each on one H100.", "r²SCAN+rVV10 points of a first look at a cluster (first steps chosen on PET-OMat-S v1.0.0, corrected to them), in the DFT code, 2 runs (53 atoms): 17 s each on one H100.", "r²SCAN+rVV10 points that relax a cluster, in the DFT code, 3 runs (53 atoms): 10 to 25 s each on one H100.", "r²SCAN+rVV10 points that relax a cluster (first steps chosen on PET-MAD-S v1.6.0, corrected to them), in the DFT code, 2 runs (53 atoms): 24 to 28 s each on one H100.", "r²SCAN+rVV10 points that relax a cluster (first steps chosen on PET-OMat-S v1.0.0, corrected to them), in the DFT code (53 atoms): 20 s on one H100.", "r²SCAN+rVV10 points that relax a cluster, with the search for lower states, in the DFT code, 3 runs (53 atoms): 24 to 28 s each on one H100.", "PBEsol points that relax a cluster, with the search for lower states, in the DFT code, 2 runs (53 atoms): 16 to 17 s each on one H100.", "rev-vdW-DF2 points that relax a cluster, with the search for lower states, in the DFT code, 2 runs (53 atoms): 16 to 21 s each on one H100.", "r²SCAN+rVV10 single points of a cluster lifted off its slab, with the search for lower states, in the DFT code, 2 runs (5 atoms): 10 s each on one H100."]}